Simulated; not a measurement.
{"series": "Adsorption of AlMe2(OiPr) on rutile SnO₂(110)", "what_changes": "how the surface is ended", "about": "These values are gathered from the members' own records, and the series may have further members that aren't given here. A pair of members is compared in the methods that have both. The methods disagree on it if two put it in opposite orders, each by more than any stated margin, and it's otherwise too close to tell if one is within that margin. Signs are counted likewise. A percentage is null where the mean size is within the margin. Agreement between methods doesn't show that they're right.", "quantities": [{"quantity": "adsorption energy, in eV", "methods_and_checks": ["Plane-wave PAW DFT, with one adsorbate in a periodic slab's cell. A learned potential proposed the poses, r²SCAN+rVV10 relaxed the best, and the other functionals took its lowest structure, which they relaxed again on metals and left as it was elsewhere, so another form may be lower in them. Each value is for the lowest structure found in which the adsorbate stays whole, counted from the clean slab and the free adsorbate, and is negative for binding. A member that reacted in every start, or in effect in its lowest structure, is missing. Reactions weren't searched for and no barrier was calculated, so a member with no remark on a lower product may be only metastable too. Members can also differ in their cell, as each one's coverage shows, and unlike surfaces in their slab's thickness and in how fully they're ended."], "members": [{"member": "bare rutile SnO₂(110)", "note": "0.8 per nm²; Al bonded to the surface's O at 1.84 Å; counted from the monomer, though its vapour can be largely dimers; the search also met a lower product of a reaction, at -4.30 eV in r²SCAN+rVV10; that product may have a partly filled band, so its energy may depend more than usual on the coverage; its class is unchecked against measurements; its own record has a doubt", "r²SCAN+rVV10": -3.59, "rev-vdW-DF2": -3.03, "RPBE-D3": -2.78, "HSE06-D3": -3.6}, {"member": "fluorinated rutile SnO₂(110), with 4.7 terminal F and 4.7 bridging F per nm²", "note": "0.8 per nm²; Al bonded to the surface's F at 1.83 Å; counted from the monomer, though its vapour can be largely dimers; the search also met a lower product of a reaction, at -3.91 eV in r²SCAN+rVV10; that product may have a partly filled band, so its energy may depend more than usual on the coverage; its class is unchecked against measurements; its own record has a doubt", "r²SCAN+rVV10": -1.81, "rev-vdW-DF2": -1.65, "RPBE-D3": -1.34, "HSE06-D3": -1.53}, {"member": "hydroxylated rutile SnO₂(110), with 4.7 terminal OH and 4.7 bridging OH per nm²", "note": "0.8 per nm²; Al bonded to the surface's O at 1.87 Å, hydrogen-bonded; counted from the monomer, though its vapour can be largely dimers; the search also met a lower product of a reaction, at -2.33 eV in r²SCAN+rVV10; its class is unchecked against measurements", "r²SCAN+rVV10": -1.83, "rev-vdW-DF2": -1.54, "RPBE-D3": -1.45, "HSE06-D3": -1.9, "ωB97M-V": -1.8}], "agreement": {"margin": 0.05, "all methods": {"on_each_member's_sign": {"agree": 3, "disagree": 0}, "on_each_pair's_order": {"agree": 2, "disagree": 1}}, "rev-vdW-DF2 against r²SCAN+rVV10": {"on_each_member's_sign": {"agree": 3, "disagree": 0}, "on_each_pair's_order": {"agree": 2, "disagree": 0, "too_close_to_tell": 1}, "mean_difference": 0.337, "mean_absolute_difference_as_percent_of_the_mean_size": 14.0, "mean_absolute_difference_in_changes_between_members_as_percent_of_their_mean_size": 22.5}, "RPBE-D3 against r²SCAN+rVV10": {"on_each_member's_sign": {"agree": 3, "disagree": 0}, "on_each_pair's_order": {"agree": 2, "disagree": 0, "too_close_to_tell": 1}, "mean_difference": 0.553, "mean_absolute_difference_as_percent_of_the_mean_size": 23.0, "mean_absolute_difference_in_changes_between_members_as_percent_of_their_mean_size": 24.2}, "HSE06-D3 against r²SCAN+rVV10": {"on_each_member's_sign": {"agree": 3, "disagree": 0}, "on_each_pair's_order": {"agree": 2, "disagree": 0, "too_close_to_tell": 1}, "mean_difference": 0.0667, "mean_absolute_difference_as_percent_of_the_mean_size": 5.0, "mean_absolute_difference_in_changes_between_members_as_percent_of_their_mean_size": 19.7}}}]}